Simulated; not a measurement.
{"formula": "TlSi3BO8", "space_group": "P-1", "property": "effective masses", "method": {"name": "r²SCAN without spin–orbit coupling or phonons, as the bare bands' conductivity masses, averaged over each edge's carriers at 300 K", "program": "The DFT code and BoltzTraP2 26.3.1"}, "notes": ["A carrier's mass is the harmonic mean over directions.", "The distance to the next band is the least at one k-point, among the states within 0.1 eV of the edge.", "Spin–orbit coupling on its heavy atoms can change the masses markedly.", "Values are capped at 50 mₑ. A heavier mass is only rough, and the interpolation's noise can make it far too light.", "Coordinates of k are in the reciprocal axes of the conventional cell.", "The remaining notes are on the crystal's structure and ground state.", "The gap in r²SCAN is typically 20 to 30% too narrow, by our tests.", "With spin–orbit coupling a gap in r²SCAN is usually too narrow, so it needn't be nearer the real one than the gap without."], "caution": "Some of these results are doubtful; see the notes after them.", "values": {"electron_mass_mₑ": 2.1, "electron_masses_by_direction_mₑ": {"at 5° from a": 0.83, "at 14° from b": 5.9, "at 6° from the normal to the ab plane": 20}, "electron_density_of_states_mass_mₑ": 5.3, "effective_density_of_conduction_states_at_300_K_per_cm3": 3.1e+20, "conduction_bottom_at": "zone-boundary point k = (0.5, 0, −0.5)", "distance_to_the_next_conduction_band_eV": 0.81, "hole_mass_mₑ": 5.8, "hole_masses_by_direction_mₑ": {"at 13° from the normal to the ac plane": 3.4, "at 13° from [1−11]": 4.8, "at 5° from [10−1]": "over 50"}, "hole_density_of_states_mass_mₑ": 6.8, "effective_density_of_valence_states_at_300_K_per_cm3": 4.5e+20, "valence_top_at": "zone-boundary point k = (0, 0.5, −0.5)", "distance_to_the_next_valence_band_eV": 0.04}, "structure": {"cell": {"a": 6.912, "b": 7.548, "c": 7.694, "alpha": 109.59, "beta": 104.15, "gamma": 107.52}, "sites": [["Tl", "2i", 0.1741, 0.2872, 0.2931], ["Si", "2i", 0.2043, 0.8067, 0.2052], ["Si", "2i", 0.3202, 0.8521, 0.6216], ["Si", "2i", 0.3433, 0.5977, 0.8641], ["B", "2i", 0.2248, 0.1978, 0.8275], ["O", "2i", 0.0134, 0.1561, 0.8582], ["O", "2i", 0.2135, 0.6419, 0.0127], ["O", "2i", 0.2025, 0.0006, 0.6829], ["O", "2i", 0.2288, 0.7283, 0.3786], ["O", "2i", 0.2713, 0.3523, 0.7518], ["O", "2i", 0.2604, 0.669, 0.6915], ["O", "2i", 0.3956, 0.2669, 0.0229], ["O", "2i", 0.4134, 0.0289, 0.2921]], "relaxed_in": "r²SCAN", "starting_structure": "a guess, made by putting other elements into another crystal's structure, and relaxing or resizing it with learned potentials"}, "ground_state": {"method": "r²SCAN", "program": "dft", "energy_above_hull_meV_per_atom": 5, "magnetic_order": "none"}, "notes_on_the_results": {"notes": ["Holes, whose edge lies at the zone-boundary point k = (0, 0.5, −0.5): 3.35 mₑ at 13° from the normal to the ac plane, 4.78 at 13° from [1−11] and 77 at 5° from [10−1], with a harmonic mean of 5.77. Their density-of-states mass, with all bands and valleys, is 6.82 mₑ. At the edge's own wavevector, the next band lies 0.36 eV lower. Among the states within 0.1 eV of the edge, that vertical distance falls to about 0.04 eV.", "HSE06 puts the valence top at zone-boundary point k = (0.5, 0, −0.5), so the holes' masses may differ from these."], "on_the_method": {"known_error": "We have no test on bands as narrow as its holes', whose masses depend strongly on the functional, and whose real carriers often hop as small polarons."}}, "run_times": {"this_property": ["r²SCAN single point with band energies, 6 runs (26 atoms, 36 k-points): from 8 s (bands at 1 k-point) to 44 s (bands at 320 k-points) on 16 vCPUs (Intel Xeon), summing to 2.5 min.", "BoltzTraP2, band interpolation and Boltzmann transport (26 atoms, 5 bands, 619 irreducible k-points): 7 s on 4 vCPUs (AMD EPYC).", "Together these used 40 vCPU-minutes."]}}